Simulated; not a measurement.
{"property": "segregation of a dopant, solute or vacancy to a planar fault", "host": "C", "host_structure": "diamond-cubic", "fault": "intrinsic stacking fault on (1 1 1)", "guest": "Al on a site of C, at a charge of −1", "series": ["Guests on sites of C at the intrinsic stacking fault on (1 1 1) in diamond-cubic C"], "definition": "A segregation energy is that of the cell with the guest at a site, less that with it at the reference, 10.6 Å from the fault's middle. A negative one means that the fault binds the guest. The cell has a uniform background of opposite charge, and no free carriers. The record is for this charge alone, which needn't be the stable one.", "method": "r²SCAN in VASP 6.6.1, with plane waves and PAW, in a fixed periodic cell of 264 sites, in which the faults lie 23 Å apart and the guest 8.7 Å from its images. The learned potential PET-MAD, which knows no charge, relaxed 24 starts, with the guest or its neighbours pushed off each site. r²SCAN relaxed every atom, from each ideal site, shaken and without symmetry. It took the PAW files C and Al, and our own optimiser moved the atoms. Any Bader charges are critic2's, on VASP's grid, and any moments are within the PAW spheres. The plane waves had a cutoff of 500 eV, with Gaussian smearing of 0.01 eV, and energies are taken to zero width. The k-mesh was 3×3×1, shifted off Γ. Each final structure was run with and without spin, unless it had closed shells and a gap of over 0.4 eV, and the lower state kept. HSE06 and PBEsol repeated the main sites as single points on r²SCAN's structures, at 500 and 500 eV. The structures were scaled by 0.998 for PBEsol, which brings the pure host to that functional's own volume. HSE06 began from r²SCAN's spin, at the one k-point (¼, ¼, ¼) and with a coarser grid for the orbitals, and its energies add r²SCAN's change from those to its own mesh and grid. There is no spin–orbit coupling, and no vibration or temperature. Neighbours are listed out to 1.88 Å, or to 1.22 times the nearest one's distance if that is more. The clean fault's and the perfect crystal's values are from smaller cells, with their own meshes and cutoffs. VASP's warning BRMIX is harmless where it comes from starting a charged cell with neutral atoms' densities.", "known_errors": "No segregation energy has been checked against a measurement. Wider or longer cells moved ten guests' energies by 0.003 eV (3%) on average, and at most by 0.019. A search with about three times the starts, and harder shakes, changed one of 32 cases drawn at random by over 0.01 eV: an interstitial H, by 0.08. None of those guests had a lone pair. Any checks and tests that are quoted were made in another program, our DFT code, on like cells. On 33 cases in semiconductors, the two programs' segregation energies differed on average by 0.005 eV (2%) in r²SCAN and 0.004 (2%) in HSE06, and at most by 0.04 of 1.5 eV.", "segregation_energy_on_the_site_nearest_the_fault's_middle_eV": {"r2SCAN": -0.603, "HSE06": -0.594, "PBEsol": -0.595}, "agreement": "The methods agree on the sign. They span 0.009, or 2% of their mean size.", "sites": [{"height_ang": -0.26, "segregation_energy_eV": {"r2SCAN": -0.603, "HSE06": -0.594, "PBEsol": -0.595}, "r2SCAN": {"without_the_guest": {"stacking": "hexagonal", "neighbours_ang": "3 C at 1.545, 1 C at 1.564"}, "neighbours_ang": "3 C at 1.780, 1 C at 1.792", "move_off_the_site_ang": 0.01, "bader_charge_e": 2.3, "gap_on_a_mesh_that_misses_the_band_edges_eV": 3.33}}, {"height_ang": -1.82, "segregation_energy_eV": {"r2SCAN": -0.195, "HSE06": -0.196, "PBEsol": -0.195}, "r2SCAN": {"without_the_guest": {"stacking": "hexagonal", "neighbours_ang": "3 C at 1.543, 1 C at 1.564"}, "neighbours_ang": "3 C at 1.770, 1 C at 1.777", "move_off_the_site_ang": 0.0, "bader_charge_e": 2.3, "gap_on_a_mesh_that_misses_the_band_edges_eV": 3.38}}, {"height_ang": -2.34, "segregation_energy_eV": {"r2SCAN": -0.353}, "r2SCAN": {"without_the_guest": {"stacking": "cubic", "neighbours_ang": "4 C at 1.542"}, "neighbours_ang": "3 C at 1.777, 1 C at 1.782", "move_off_the_site_ang": 0.02, "bader_charge_e": 2.3, "gap_on_a_mesh_that_misses_the_band_edges_eV": 3.37}}, {"height_ang": -3.88, "segregation_energy_eV": {"r2SCAN": 0.08}, "r2SCAN": {"without_the_guest": {"stacking": "cubic", "neighbours_ang": "4 C at 1.541"}, "neighbours_ang": "4 C at 1.767", "move_off_the_site_ang": 0.01, "bader_charge_e": 2.3, "gap_on_a_mesh_that_misses_the_band_edges_eV": 3.44}}, {"height_ang": -10.05, "segregation_energy_eV": {"r2SCAN": 0.0}, "r2SCAN": {"without_the_guest": {"stacking": "cubic", "neighbours_ang": "4 C at 1.542"}, "neighbours_ang": "4 C at 1.770", "move_off_the_site_ang": 0.0, "bader_charge_e": 2.3, "gap_on_a_mesh_that_misses_the_band_edges_eV": 3.6}}, {"height_ang": 10.57, "role": "the reference", "stands_at_eV": 0.0, "r2SCAN": {"without_the_guest": {"stacking": "cubic", "neighbours_ang": "4 C at 1.542"}, "neighbours_ang": "4 C at 1.770", "move_off_the_site_ang": 0.0, "bader_charge_e": 2.3, "gap_on_a_mesh_that_misses_the_band_edges_eV": 3.61}}], "clean_fault_r2SCAN": {"energy_mJ_per_m2": 287, "expansion_along_the_normal_ang": 0.058, "volume_for_each_site_ang3": 5.66}, "perfect_crystal_r2SCAN": {"space_group": "Fd-3m (227)", "unstrained_cell_to_which_the_indices_refer": {"a_ang": 3.561, "b_ang": 3.561, "c_ang": 3.561, "alpha": 90.0, "beta": 90.0, "gamma": 90.0}, "bulk_modulus_at_fixed_shape_and_sites_GPa": 452, "unstrained_gap_on_its_own_denser_mesh_eV": 4.36}, "structures_r2SCAN": {"about": "The atoms are those nearest the guest, in Å from it, with z along the fault's normal.", "cell_ang": [[7.554, -4.361, 0.0], [0.0, 8.722, 0.0], [0.0, 0.0, 22.672]], "at_a_height_of_-0.26_ang": ["Al 0.000 0.000 0.000", "C 1.452 0.838 0.597", "C 0.000 -1.677 0.597", "C -1.452 0.839 0.597", "C 0.000 0.000 -1.792", "C -1.261 -2.230 0.005", "C -2.562 0.023 0.005", "C 1.301 2.208 0.005", "C 2.563 0.023 0.005", "C 1.262 -2.231 0.005", "C -1.301 2.208 0.005", "C 1.298 0.750 2.101", "C 0.000 -1.499 2.102", "C -1.298 0.750 2.102", "C 0.000 0.000 2.595", "C 0.000 -1.462 -2.147", "C -1.266 0.731 -2.147", "C 1.267 0.732 -2.147"], "at_the_reference": ["Al 0.000 0.000 0.000", "C 1.441 0.832 -0.599", "C 0.000 -1.664 -0.599", "C -1.441 0.832 -0.599", "C 0.000 0.000 1.772", "C 1.297 2.207 -0.020", "C 2.560 0.020 -0.020", "C -1.263 -2.227 -0.020", "C 1.263 -2.227 -0.020", "C -2.560 0.020 -0.020", "C -1.297 2.207 -0.020", "C 1.266 -0.731 2.108", "C 0.000 1.463 2.108", "C -1.267 -0.731 2.108", "C 1.297 0.749 -2.092", "C 0.000 -1.498 -2.092", "C -1.297 0.749 -2.092"]}, "run_times": ["r²SCAN relaxation of the perfect crystal, in VASP (2 atoms): 87 s on 16 vCPUs (AMD EPYC).", "r²SCAN relaxation of a fault, with single points of it and of the perfect crystal, in VASP (22 atoms): 213 s on 32 vCPUs (AMD EPYC).", "a search of a guest's sites and forms on the learned potential PET-MAD (264 atoms): 609 s on 16 vCPUs (AMD EPYC).", "r²SCAN runs of the wide cell without a guest, in VASP, 2 runs (264 atoms): 915 to 15,160 s each on 32 vCPUs (AMD EPYC).", "r²SCAN relaxation and single point of a guest at one site, in VASP, 6 runs (264 atoms): 6,402 to 8,599 s each on 32 vCPUs (AMD EPYC, Intel Xeon).", "HSE06 single points on r²SCAN's structures, in VASP, 3 runs (264 atoms): 1,766 to 2,548 s each on 32 vCPUs (AMD EPYC).", "PBEsol search for the perfect crystal's volume, in VASP (2 atoms): 15 s on 16 vCPUs (AMD EPYC).", "PBEsol single points on r²SCAN's structures, in VASP, 3 runs (264 atoms): 499 to 581 s each on 32 vCPUs (AMD EPYC, Intel Xeon)."]}